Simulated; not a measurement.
{"material": "Pmn2₁ Cu₂HgSiSe₄(010) on I-42d CuGaSe₂(101)", "family": "junctions of semiconductors and insulators", "design": {"substrate": "CuGaSe2", "film": "Cu2HgSiSe4", "fit": 1}, "method": "One abrupt interface between two stoichiometric slabs in vacuum, at 0 K, with the film strained to the substrate. Indices are on the axes of each space group's standard setting. Each crystal was relaxed beforehand in r²SCAN+rVV10 in VASP. The learned potential PET-MAD ranked its faces and endings, and with D3 chose the arrangement, and but for magnetic metals and some other magnets set the film's thinning and inner displacements and each slab's far face, which DFT holds as they are. r²SCAN+rVV10 in our DFT code (PAW, 480 eV, dipole correction) relaxed up to 6 Å on each side of the interface, and the same atoms of each slab alone, for up to three pairs of endings. The values are those of the pair with the highest work of separation less the cost of its two cuts, which is the potential's less what the bare slabs gain in DFT. Band edges are those of the unstrained bulk crystals in HSE06, plus any spin–orbit shift from r²SCAN in VASP, lined up by the atoms' potentials in each slab's middle, and followed to the interface along any field there.", "check_against_measurements": {"summary": "The valence offsets were compared with published measurements on 103 pairs, whatever face was measured, and the conduction offsets on 40, many of them derived from measured gaps. They were 0.91 and 0.93 eV off (root mean square). Half of the valence offsets were within 0.38 eV, but 19 missed by over 1 eV, and the worst by 3.9 eV. Sorted afterwards, those with a face that is said to be made neutral by a partly filled plane, or with a warning of a field, did no better than predicting no change, and those with a gap of over 6 eV were about 1.2 eV off. The work and the dipole are unchecked. About a fifth of the library was added after this comparison: most of its magnets, ordered alloys and semimetals, every crystal of over 24 atoms, and those with Pr, Nd or a noble gas.", "properties": {"valence offset": {"bar": "missed, with a mean error in a change of 0.92 eV, against a bar of 0.35 and 1.76 for predicting no change", "least_change_taken_as_resolved": "0.95 eV"}, "conduction offset": {"bar": "missed, with a mean error in a change of 0.70 eV, against a bar of 0.35 and 1.42 for predicting no change", "least_change_taken_as_resolved": "0.95 eV"}}}, "known_limit": "Our DFT code often warns that a k-mesh, which is shifted off Γ, lacks the crystal's symmetry. For 107 bulk crystals with that warning, the HSE06 gaps were within 0.1 eV of VASP's. Its effect on the slabs is untested.", "warnings": ["Spin–orbit coupling may close or invert Cu₂HgSiSe₄'s gap, which these edges don't allow for, so they may be out by a few tenths of an eV.", "Nothing tests how far the two crystals would react in time, or whether this interface could be grown. Other faces, endings or oxygen contents can give very different values."], "caution": "Some of these results are doubtful; see the notes after them.", "substrate": {"formula": "CuGaSe2", "space_group": "I-42d", "lattice_lengths_A": [5.594, 5.594, 11.04], "face": "(101)", "cells_in_the_ending": 1, "outer_planes_before_relaxing": "Cu, Se at 0.6 Å, Cu at 1.2 Å, Se at 1.9 Å", "on_the_relaxed_bare_face": "each element's outermost atom lies at a depth of 0.0 Å for Se, 0.6 Å for Cu and 2.1 Å for Ga", "hse06_gap_eV": 1.36, "r2scan_rvv10_gap_without_spin_orbit_coupling_eV": 0.59, "spin_orbit_coupling_included": true, "bare_ionisation_energy_eV": 5.54, "bare_electron_affinity_eV": 4.18}, "film": {"formula": "Cu2HgSiSe4", "space_group": "Pmn2_1", "lattice_lengths_A": [8.003, 6.772, 6.574], "face": "(010)", "cells_in_the_ending": 1, "outer_planes_before_relaxing": "Cu₂Se₂, SiSe at 1.0 Å, HgSe at 1.3 Å", "on_the_relaxed_bare_face": "each element's outermost atom lies at a depth of 0.0 Å for Se, 0.9 Å for Cu, 1.1 Å for Si and 1.4 Å for Hg", "note": "The lattice lengths are the unstrained crystal's, and the bare levels the strained film's.", "hse06_gap_eV": 1.04, "r2scan_rvv10_gap_without_spin_orbit_coupling_eV": 0.31, "spin_orbit_coupling_included": true, "bare_ionisation_energy_eV": 5.56, "bare_electron_affinity_eV": 4.52}, "fit": "2 cells of Cu₂HgSiSe₄(010) on 3 of CuGaSe₂(101), with [001] along [11-1], in 103.9 Å² and 248 atoms; the film is strained by +3.3% and −4.5% in the plane and +1.1% along its normal", "values": {"valence_offset_eV": -0.4, "conduction_offset_eV": -0.72, "work_of_separation_J_per_m2": 0.26, "shortest_distance_across_A": 2.4, "interface_dipole_eV": -0.37, "alignment": "staggered (type II), with the lower conduction edge in Cu₂HgSiSe₄ and the higher valence edge in CuGaSe₂"}, "standard_errors": {"valence_offset_eV": 0.2, "conduction_offset_eV": 0.2, "interface_dipole_eV": 0.2}, "definitions": {"valence_offset_eV": "The film's valence edge less the substrate's.", "conduction_offset_eV": "The film's conduction edge less the substrate's.", "work_of_separation_J_per_m2": "The energy to part the interface into two relaxed slabs, with the film still strained.", "shortest_distance_across_A": "The shortest distance between an atom of the substrate and one of the film.", "interface_dipole_eV": "How far joining raises the film's levels against the substrate's, from where a common vacuum level puts them.", "standard_errors": "Rough allowances for tied endings, a field in a slab, charge in r²SCAN's bands or a semimetal's gap on the k-mesh. They aren't statistical, and leave out the method's own error."}, "search": ["the learned potential PET-MAD, with D3's dispersion, relaxed 32 placings of 2 pairs of endings, and has a work of separation of 0.31 J/m² for this one", "CuGaSe₂ ends, before relaxing and in one cell of its face, in Cu, Se at 0.6 Å, Cu at 1.2 Å, Se at 1.9 Å", "Cu₂HgSiSe₄ ends, before relaxing and in one cell of its face, in Cu₂Se₂, SiSe at 1.0 Å, HgSe at 1.3 Å"], "other_endings": ["in the same DFT with CuGaSe₂ ending in Se, Ga at 0.6 Å, Se at 1.3 Å, Ga at 1.9 Å, which ranks 0.05 J/m² behind: valence offset +0.09 eV, conduction offset −0.24 eV, dipole +0.00 eV and work of separation 0.21 J/m², with a bare ionisation energy of 5.65 eV for CuGaSe₂ and Cu–Se nearest across (its joined cell's furthest atom, of Cu, moved 0.82 Å)"], "bonding": "shortest distance across 2.40 Å (Se–Cu, the film's atom first); contacts within 1.17 times their covalent radii and 0.7 Å of both atoms' shortest: Se–Cu 2.9 per nm² at 2.40–2.66 Å, Cu–Se 1.0 per nm² at 2.42 Å, Cu–Cu 1.0 per nm² at 2.59 Å", "structure": {"cell_A": [[-2.797, 6.188, 0.0], [-13.986, -6.188, 0.0], [0.0, 0.0, 64.8]], "symbols": "Se Ga Se Ga Se Cu Se Cu Se Ga Se Ga Se Cu Se Cu Se Ga Se Ga Se Cu Se Cu Se Ga Se Ga Se Cu Se Cu Se Ga Se Ga Se Cu Se Cu Se Ga Se Ga Se Cu Se Cu Se Ga Se Ga Se Cu Se Cu Se Ga Se Ga Se Cu Se Cu Se Ga Se Ga Se Cu Se Cu Se Ga Se Ga Se Cu Se Cu Se Ga Se Ga Se Cu Se Cu Se Ga Se Ga Se Cu Se Cu Se Ga Se Ga Se Cu Se Cu Se Ga Se Ga Se Cu Se Cu Se Ga Se Ga Se Cu Se Cu Se Se Cu Cu Se Si Hg Se Se Hg Si Se Cu Cu Se Se Se Se Cu Cu Se Si Hg Se Se Hg Si Se Cu Cu Se Se Se Se Cu Cu Se Si Hg Se Se Hg Si Se Cu Cu Se Se Se Se Cu Cu Se Si Hg Se Se Hg Si Se Cu Cu Se Se Se Se Cu Cu Se Si Hg Se Se Hg Si Se Cu Cu Se Se Se Se Cu Cu Se Si Hg Se Se Hg Si Se Cu Cu Se Se Se Se Cu Cu Se Si Hg Se Se Hg Si Se Cu Cu Se Se Se Se Cu Cu Se Si Hg Se Se Hg Si Se Cu Cu Se Se", "substrate_atoms": 120, "positions_from_the_learned_potential_A": [[-4.18, -0.88, 6.81], [-8.78, 0.84, 8.0], [-9.87, 2.91, 7.82], [-5.61, -1.53, 8.59], [-6.91, 0.42, 9.37], [-5.48, 2.34, 9.81], [-6.99, 4.11, 10.51], [-2.83, -0.21, 11.13], [-9.8, 1.67, 11.75], [-8.39, 3.53, 12.39], [-4.22, 5.39, 13.01], [-5.59, 1.06, 13.63], [-6.99, 2.94, 14.28], [-5.59, 4.79, 14.88], [-9.77, 0.47, 15.51], [-8.39, 2.33, 16.13], [-4.2, 4.18, 16.73], [-5.59, -0.13, 17.38], [-7.01, 1.73, 18.0], [-5.59, 3.59, 18.62], [-4.2, -0.72, 19.27], [-8.39, 1.13, 19.87], [-9.77, 2.99, 20.5], [-5.59, -1.33, 21.12], [-6.99, 0.52, 21.72], [-5.59, 2.4, 22.37], [-7.01, 4.26, 22.99], [-2.8, -0.07, 23.61], [-9.79, 1.81, 24.26], [-8.39, 3.66, 24.86], [-4.17, 5.52, 25.49], [-5.57, 1.15, 26.11], [-6.92, 3.05, 26.63], [-5.53, 4.88, 27.37], [-9.81, 0.53, 27.92], [-8.3, 2.38, 28.48], [-4.12, 4.38, 29.28], [-11.54, 0.43, 29.51], [-7.22, 1.58, 30.38], [-5.73, 3.32, 30.56], [-15.37, -0.88, 6.81], [-3.19, 0.84, 8.0], [-4.28, 2.91, 7.82], [-2.81, 4.66, 8.59], [-1.31, 0.42, 9.37], [-13.87, -3.85, 9.81], [-15.38, -2.08, 10.51], [-14.02, -0.21, 11.13], [-4.2, 1.67, 11.75], [-2.8, 3.53, 12.39], [-12.61, -0.8, 13.01], [-13.99, -5.12, 13.63], [-1.4, 2.94, 14.28], [-13.99, -1.4, 14.88], [-4.17, 0.47, 15.51], [-2.8, 2.33, 16.13], [-12.59, -2.01, 16.73], [-2.8, 6.06, 17.38], [-1.42, 1.73, 18.0], [-13.99, -2.6, 18.62], [-15.38, -0.72, 19.27], [-2.8, 1.13, 19.87], [-4.17, 2.99, 20.5], [-2.8, 4.86, 21.12], [-1.4, 0.52, 21.72], [-13.99, -3.79, 22.37], [-15.41, -1.93, 22.99], [-13.99, -0.07, 23.61], [-4.2, 1.81, 24.26], [-2.8, 3.66, 24.86], [-12.57, -0.67, 25.49], [-13.95, -5.0, 26.18], [-15.35, -3.1, 26.73], [-14.01, -1.2, 27.42], [-4.07, 0.62, 27.89], [-2.71, 2.49, 28.66], [-12.59, -1.77, 29.31], [-5.81, 0.15, 29.3], [-1.77, 1.67, 30.68], [-13.82, -3.2, 30.74], [-9.77, -0.88, 6.81], [-14.38, 0.84, 8.0], [-12.67, -3.27, 7.82], [-11.2, -1.53, 8.59], [-12.5, 0.42, 9.37], [-11.08, 2.34, 9.81], [-9.79, -2.08, 10.51], [-8.42, -0.21, 11.13], [-12.59, -4.52, 11.75], [-11.19, -2.66, 12.39], [-7.01, -0.8, 13.01], [-11.19, 1.06, 13.63], [-9.79, -3.25, 14.28], [-8.39, -1.4, 14.88], [-15.36, 0.47, 15.51], [-11.19, -3.86, 16.13], [-6.99, -2.01, 16.73], [-11.19, -0.13, 17.38], [-12.61, 1.73, 18.0], [-8.39, -2.6, 18.62], [-9.79, -0.72, 19.27], [-13.99, 1.13, 19.87], [-12.57, -3.19, 20.5], [-11.19, -1.33, 21.12], [-12.59, 0.52, 21.72], [-11.19, 2.4, 22.37], [-9.81, -1.93, 22.99], [-8.39, -0.07, 23.61], [-12.59, -4.38, 24.26], [-11.19, -2.53, 24.86], [-6.97, -0.67, 25.49], [-11.18, 1.16, 26.09], [-9.78, -3.16, 26.63], [-8.38, -1.34, 27.36], [-12.62, -5.53, 28.12], [-11.12, -3.61, 28.58], [-6.88, -1.94, 29.17], [-13.95, -5.99, 30.11], [-9.99, -4.1, 30.55], [-7.79, -3.41, 30.8], [-8.15, -0.87, 57.99], [-11.37, -2.32, 57.99], [-7.24, -2.82, 57.09], [-10.5, -4.28, 57.09], [-11.06, 1.28, 57.33], [-10.12, -0.8, 56.87], [-6.64, 0.8, 56.59], [-7.77, 3.26, 56.49], [-9.89, -1.3, 54.62], [-8.76, -3.76, 54.78], [-5.24, -2.29, 54.32], [-6.19, -0.2, 54.14], [-8.44, 0.12, 53.36], [-11.91, -1.43, 53.35], [-9.29, 2.37, 53.22], [-13.05, 0.7, 53.22], [-8.16, -0.85, 51.14], [-11.39, -2.28, 51.14], [-7.02, -2.97, 51.0], [-10.54, -4.53, 51.0], [-11.09, 1.36, 50.17], [-10.14, -0.74, 49.99], [-6.68, 0.9, 49.74], [-7.79, 3.33, 49.73], [-9.88, -1.31, 47.77], [-8.77, -3.74, 47.77], [-5.25, -2.29, 47.52], [-6.19, -0.19, 47.34], [-8.44, 0.12, 46.51], [-11.91, -1.43, 46.5], [-9.29, 2.37, 46.37], [-13.05, 0.7, 46.37], [-8.16, -0.85, 44.29], [-11.39, -2.28, 44.29], [-7.02, -2.97, 44.15], [-10.54, -4.53, 44.15], [-11.09, 1.36, 43.32], [-10.14, -0.74, 43.14], [-6.68, 0.9, 42.89], [-7.79, 3.33, 42.88], [-9.88, -1.31, 40.92], [-8.77, -3.74, 40.92], [-5.25, -2.29, 40.67], [-6.19, -0.19, 40.49], [-8.44, 0.12, 39.66], [-11.91, -1.43, 39.65], [-9.29, 2.37, 39.52], [-13.05, 0.7, 39.52], [-8.16, -0.85, 37.44], [-11.39, -2.28, 37.44], [-7.01, -2.94, 37.32], [-10.64, -4.57, 37.29], [-11.09, 1.31, 36.7], [-10.14, -0.74, 36.35], [-6.7, 0.9, 35.85], [-7.86, 3.42, 35.99], [-9.79, -1.35, 34.17], [-8.9, -3.82, 34.36], [-5.28, -2.32, 33.74], [-6.1, -0.37, 32.89], [-8.21, 0.32, 33.56], [-12.11, -1.61, 33.92], [-9.43, 2.24, 32.85], [-12.89, 0.38, 33.07], [-1.16, 2.22, 57.99], [-4.38, 0.78, 57.99], [-0.25, 0.28, 57.09], [-3.51, -1.19, 57.09], [-4.07, 4.38, 57.33], [-3.13, 2.3, 56.87], [-13.63, -2.3, 56.59], [-14.76, 0.17, 56.49], [-2.9, 1.8, 54.62], [-1.77, -0.67, 54.78], [-12.24, -5.38, 54.32], [-13.18, -3.29, 54.14], [-15.43, -2.98, 53.36], [-4.92, 1.67, 53.35], [-16.28, -0.73, 53.22], [-6.06, 3.8, 53.22], [-1.17, 2.25, 51.14], [-4.39, 0.82, 51.14], [-14.01, -6.06, 51.0], [-3.54, -1.43, 51.0], [-4.1, 4.45, 50.17], [-3.15, 2.35, 49.99], [-13.68, -2.19, 49.74], [-14.78, 0.24, 49.73], [-2.89, 1.79, 47.77], [-1.78, -0.65, 47.77], [-12.24, -5.38, 47.52], [-13.19, -3.28, 47.34], [-15.43, -2.98, 46.51], [-4.92, 1.67, 46.5], [-16.28, -0.73, 46.37], [-6.06, 3.8, 46.37], [-1.17, 2.25, 44.29], [-4.39, 0.82, 44.29], [-14.01, -6.06, 44.15], [-3.54, -1.43, 44.15], [-4.1, 4.45, 43.32], [-3.15, 2.35, 43.14], [-13.68, -2.19, 42.89], [-14.78, 0.24, 42.88], [-2.89, 1.79, 40.92], [-1.78, -0.65, 40.92], [-12.24, -5.38, 40.67], [-13.19, -3.28, 40.49], [-15.43, -2.98, 39.66], [-4.92, 1.67, 39.65], [-16.28, -0.73, 39.52], [-6.06, 3.8, 39.52], [-1.17, 2.25, 37.44], [-4.39, 0.82, 37.44], [-0.11, 0.11, 37.35], [-3.57, -1.45, 37.32], [-4.14, 4.44, 36.46], [-3.15, 2.37, 36.33], [-13.73, -2.15, 36.03], [-14.94, 0.24, 36.01], [-2.88, 1.79, 34.13], [-1.65, -0.57, 34.05], [-15.02, 0.64, 33.74], [-13.2, -3.51, 33.29], [-1.57, 3.16, 32.59], [-5.19, 1.6, 33.68], [-16.26, -0.77, 32.42], [-5.95, 3.71, 32.9]], "relaxed_positions_A": [[-4.18, -0.88, 6.81], [-8.78, 0.84, 8.0], [-9.87, 2.91, 7.82], [-5.61, -1.53, 8.59], [-6.91, 0.42, 9.37], [-5.48, 2.34, 9.81], [-6.99, 4.11, 10.51], [-2.83, -0.21, 11.13], [-9.8, 1.67, 11.75], [-8.39, 3.53, 12.39], [-4.22, 5.39, 13.01], [-5.59, 1.06, 13.63], [-6.99, 2.94, 14.28], [-5.59, 4.79, 14.88], [-9.77, 0.47, 15.51], [-8.39, 2.33, 16.13], [-4.2, 4.18, 16.73], [-5.59, -0.13, 17.38], [-7.01, 1.73, 18.0], [-5.59, 3.59, 18.62], [-4.2, -0.72, 19.27], [-8.39, 1.13, 19.87], [-9.77, 2.99, 20.5], [-5.59, -1.33, 21.12], [-6.99, 0.52, 21.72], [-5.59, 2.4, 22.37], [-7.01, 4.26, 22.99], [-2.8, -0.07, 23.61], [-9.79, 1.81, 24.26], [-8.39, 3.66, 24.86], [-4.17, 5.52, 25.49], [-5.57, 1.16, 26.1], [-6.93, 3.05, 26.64], [-5.54, 4.89, 27.36], [-9.81, 0.53, 27.95], [-8.28, 2.35, 28.5], [-4.12, 4.39, 29.29], [-11.54, 0.48, 29.54], [-7.2, 1.54, 30.41], [-5.72, 3.3, 30.55], [-15.37, -0.88, 6.81], [-3.19, 0.84, 8.0], [-4.28, 2.91, 7.82], [-2.81, 4.66, 8.59], [-1.31, 0.42, 9.37], [-13.87, -3.85, 9.81], [-15.38, -2.08, 10.51], [-14.02, -0.21, 11.13], [-4.2, 1.67, 11.75], [-2.8, 3.53, 12.39], [-12.61, -0.8, 13.01], [-13.99, -5.12, 13.63], [-1.4, 2.94, 14.28], [-13.99, -1.4, 14.88], [-4.17, 0.47, 15.51], [-2.8, 2.33, 16.13], [-12.59, -2.01, 16.73], [-2.8, 6.06, 17.38], [-1.42, 1.73, 18.0], [-13.99, -2.6, 18.62], [-15.38, -0.72, 19.27], [-2.8, 1.13, 19.87], [-4.17, 2.99, 20.5], [-2.8, 4.86, 21.12], [-1.4, 0.52, 21.72], [-13.99, -3.79, 22.37], [-15.41, -1.93, 22.99], [-13.99, -0.07, 23.61], [-4.2, 1.81, 24.26], [-2.8, 3.66, 24.86], [-12.57, -0.67, 25.49], [-13.97, -4.99, 26.15], [-15.36, -3.1, 26.73], [-14.02, -1.18, 27.38], [-4.08, 0.63, 27.88], [-2.72, 2.5, 28.66], [-12.6, -1.74, 29.29], [-5.79, 0.11, 29.29], [-1.82, 1.64, 30.71], [-13.97, -3.17, 30.48], [-9.77, -0.88, 6.81], [-14.38, 0.84, 8.0], [-12.67, -3.27, 7.82], [-11.2, -1.53, 8.59], [-12.5, 0.42, 9.37], [-11.08, 2.34, 9.81], [-9.79, -2.08, 10.51], [-8.42, -0.21, 11.13], [-12.59, -4.52, 11.75], [-11.19, -2.66, 12.39], [-7.01, -0.8, 13.01], [-11.19, 1.06, 13.63], [-9.79, -3.25, 14.28], [-8.39, -1.4, 14.88], [-15.36, 0.47, 15.51], [-11.19, -3.86, 16.13], [-6.99, -2.01, 16.73], [-11.19, -0.13, 17.38], [-12.61, 1.73, 18.0], [-8.39, -2.6, 18.62], [-9.79, -0.72, 19.27], [-13.99, 1.13, 19.87], [-12.57, -3.19, 20.5], [-11.19, -1.33, 21.12], [-12.59, 0.52, 21.72], [-11.19, 2.4, 22.37], [-9.81, -1.93, 22.99], [-8.39, -0.07, 23.61], [-12.59, -4.38, 24.26], [-11.19, -2.53, 24.86], [-6.97, -0.67, 25.49], [-11.17, 1.16, 26.1], [-9.77, -3.16, 26.63], [-8.38, -1.34, 27.36], [-12.63, -5.5, 28.09], [-11.13, -3.59, 28.56], [-6.87, -1.96, 29.17], [-13.99, -5.97, 30.02], [-10.07, -4.09, 30.58], [-7.9, -3.34, 30.76], [-8.16, -0.9, 58.02], [-11.38, -2.34, 58.01], [-7.25, -2.84, 57.11], [-10.51, -4.3, 57.12], [-11.07, 1.26, 57.36], [-10.13, -0.82, 56.89], [-6.65, 0.77, 56.61], [-7.78, 3.24, 56.52], [-9.9, -1.32, 54.65], [-8.77, -3.79, 54.8], [-5.25, -2.31, 54.35], [-6.2, -0.22, 54.16], [-8.44, 0.1, 53.38], [-11.92, -1.45, 53.37], [-9.3, 2.34, 53.24], [-13.06, 0.68, 53.25], [-8.17, -0.87, 51.16], [-11.39, -2.3, 51.16], [-7.03, -2.99, 51.03], [-10.54, -4.55, 51.03], [-11.1, 1.33, 50.2], [-10.15, -0.77, 50.01], [-6.69, 0.88, 49.77], [-7.8, 3.31, 49.76], [-9.89, -1.33, 47.8], [-8.78, -3.76, 47.8], [-5.25, -2.31, 47.54], [-6.2, -0.21, 47.37], [-8.44, 0.1, 46.53], [-11.92, -1.45, 46.53], [-9.3, 2.34, 46.39], [-13.06, 0.68, 46.4], [-8.17, -0.87, 44.31], [-11.39, -2.3, 44.31], [-7.03, -2.99, 44.18], [-10.54, -4.55, 44.18], [-11.1, 1.33, 43.35], [-10.15, -0.77, 43.16], [-6.69, 0.88, 42.92], [-7.8, 3.31, 42.91], [-9.89, -1.33, 40.95], [-8.78, -3.76, 40.95], [-5.25, -2.31, 40.69], [-6.2, -0.21, 40.52], [-8.44, 0.1, 39.68], [-11.92, -1.45, 39.68], [-9.3, 2.34, 39.54], [-13.06, 0.68, 39.55], [-8.17, -0.87, 37.47], [-11.39, -2.3, 37.47], [-7.02, -2.97, 37.32], [-10.66, -4.6, 37.3], [-11.11, 1.27, 36.73], [-10.15, -0.77, 36.36], [-6.67, 0.82, 35.88], [-7.83, 3.3, 36.04], [-9.81, -1.41, 34.18], [-8.82, -3.85, 34.38], [-5.27, -2.34, 33.81], [-6.15, -0.27, 33.24], [-8.39, 0.32, 33.41], [-12.11, -1.64, 33.88], [-9.46, 2.32, 32.79], [-12.88, 0.37, 33.11], [-1.17, 2.2, 58.02], [-4.39, 0.76, 58.01], [-0.26, 0.25, 57.11], [-3.52, -1.21, 57.12], [-4.08, 4.35, 57.36], [-3.14, 2.28, 56.89], [-13.64, -2.32, 56.61], [-14.77, 0.15, 56.52], [-2.91, 1.77, 54.65], [-1.78, -0.69, 54.8], [-12.24, -5.4, 54.35], [-13.19, -3.32, 54.16], [-15.44, -3.0, 53.38], [-4.93, 1.65, 53.37], [-16.29, -0.75, 53.24], [-6.07, 3.77, 53.25], [-1.18, 2.22, 51.16], [-4.4, 0.79, 51.16], [-14.02, -6.08, 51.03], [-3.55, -1.46, 51.03], [-4.1, 4.43, 50.2], [-3.16, 2.33, 50.01], [-13.69, -2.22, 49.77], [-14.79, 0.22, 49.76], [-2.9, 1.76, 47.8], [-1.79, -0.67, 47.8], [-12.25, -5.4, 47.54], [-13.19, -3.3, 47.37], [-15.44, -3.0, 46.53], [-4.93, 1.65, 46.53], [-16.29, -0.75, 46.39], [-6.07, 3.77, 46.4], [-1.18, 2.22, 44.31], [-4.4, 0.79, 44.31], [-14.02, -6.08, 44.18], [-3.55, -1.46, 44.18], [-4.1, 4.43, 43.35], [-3.16, 2.33, 43.16], [-13.69, -2.22, 42.92], [-14.79, 0.22, 42.91], [-2.9, 1.76, 40.95], [-1.79, -0.67, 40.95], [-12.25, -5.4, 40.69], [-13.19, -3.3, 40.52], [-15.44, -3.0, 39.68], [-4.93, 1.65, 39.68], [-16.29, -0.75, 39.54], [-6.07, 3.77, 39.55], [-1.18, 2.22, 37.47], [-4.4, 0.79, 37.47], [-0.12, 0.09, 37.36], [-3.6, -1.47, 37.33], [-4.16, 4.42, 36.49], [-3.16, 2.35, 36.35], [-13.7, -2.28, 35.95], [-14.92, 0.14, 36.08], [-2.81, 1.8, 34.16], [-1.58, -0.57, 34.07], [-15.0, 0.59, 33.81], [-13.23, -3.56, 33.4], [-1.53, 3.17, 32.56], [-5.09, 1.74, 33.63], [-16.24, -0.78, 32.43], [-5.97, 3.8, 32.88]], "largest_force_eV_per_A": 0.055}, "notes_on_the_results": {"warnings": ["In r²SCAN's narrower gaps the two crystals' bands overlap, so charge that passes between them may make the offsets too small."]}, "run_times": ["structure search with the learned potential PET-MAD and D3 (248 atoms): 569 s on 16 vCPUs (AMD EPYC).", "r²SCAN+rVV10 potentials and edges of a bulk crystal in our DFT code, 2 runs (8 to 16 atoms): 7 to 11 s each on 16 vCPUs (AMD EPYC).", "HSE06 band edges of a bulk crystal in our DFT code, 2 runs (8 to 16 atoms): 12 to 14 s each on 16 vCPUs (AMD EPYC).", "r²SCAN+rVV10 relaxation of a slab in our DFT code, 2 runs (248 atoms): 1,099 to 1,688 s each on 60 vCPUs (AMD EPYC).", "r²SCAN+rVV10 single point of a slab in our DFT code, 2 runs (248 atoms): 309 to 391 s each on 60 vCPUs (AMD EPYC).", "r²SCAN+rVV10 relaxation of a slab in our DFT code, 3 runs (120 to 128 atoms): 233 to 403 s each on 16 vCPUs (AMD EPYC).", "r²SCAN+rVV10 single point of a slab in our DFT code, 3 runs (120 to 128 atoms): 188 to 214 s each on 16 vCPUs (AMD EPYC)."]}